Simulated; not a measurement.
{"series": "Selective deposition: HfCp(NMe₂)₃ [(cyclopentadienyl)tris(dimethylamido)hafnium] on a layer of NMe₃ [trimethylamine] on each surface", "what_changes": "the surface", "about": "These values are gathered from the members' own records, and the series may have further members that aren't given here. A pair of members is compared in the methods that have both. The methods disagree on it if two put it in opposite orders, each by more than any stated margin, and it's otherwise too close to tell if one is within that margin. Signs are counted likewise. A percentage is null where the mean size is within the margin. Agreement between methods doesn't show that they're right.", "quantities": [{"quantity": "the whole precursor's adsorption energy on the full layer, in eV", "methods_and_checks": ["Plane-wave PAW DFT on slabs in the DFT code. Learned potentials proposed the structures, r²SCAN+rVV10 converged them, and any other method is a single point on those. Energies have no zero-point terms. Each member has the fastest of its searched reactions, by transition-state theory at 250 °C and 10 Pa, so the sort can change along the series. A product can fall back until its by-product leaves, or until a further step uses it up, which is assumed to take a second. An H atom that splits off an arriving molecule on a metal is assumed not to return. The layer is one packing in a small periodic cell, on an ideal slab, and a missing molecule repeats in every cell. A real layer has a range of gaps, and boundaries and dirt, and can spread aside to make room. A co-reactant can also change it, as by hydrolysing a silane's remaining ligands. So these numbers don't say whether a real film grows. No barrier in a layer has been checked against a measurement. Forty cases on layers were searched again, from another seed and with twice the effort. In r²SCAN+rVV10, 76 bound states moved by 0.06 eV on average (5% of the binding), and three were lower by 0.2 to 0.9 eV. 126 reactions' tops moved by 0.15 eV (13% of their mean distance from the gas's level): 12 were lower by 0.2 to 1.3 eV, and 14 higher by 0.2 to 1.0. So the fastest rate at 250 °C moved over a hundredfold on 17 of 75 faces. Both searches share their potentials and their rules for sites, and can miss the same path. These are calculated steps on ideal slabs, and no forecast of whether or where a film grows, even where the methods agree. A rule that we built on such steps called 22 of 50 published cases of selective deposition rightly (44%), where always saying “no selectivity” gets 25."], "members": [{"member": "bare Ru(0001)", "r²SCAN+rVV10": -0.88, "rev-vdW-DF2": -0.71, "optB88-vdW": -0.99}, {"member": "bare W(110)", "r²SCAN+rVV10": -0.77, "rev-vdW-DF2": -0.63, "optB88-vdW": -0.87}], "agreement": {"margin": 0.1, "all methods": {"on_each_member's_sign": {"agree": 2, "disagree": 0}, "on_each_pair's_order": {"agree": 0, "disagree": 0, "too_close_to_tell": 1}}, "rev-vdW-DF2 against r²SCAN+rVV10": {"on_each_member's_sign": {"agree": 2, "disagree": 0}, "on_each_pair's_order": {"agree": 0, "disagree": 0, "too_close_to_tell": 1}, "mean_difference": 0.155, "mean_absolute_difference_as_percent_of_the_mean_size": 18.8, "mean_absolute_difference_in_changes_between_members_as_percent_of_their_mean_size": 27.3}, "optB88-vdW against r²SCAN+rVV10": {"on_each_member's_sign": {"agree": 2, "disagree": 0}, "on_each_pair's_order": {"agree": 1, "disagree": 0}, "mean_difference": -0.105, "mean_absolute_difference_as_percent_of_the_mean_size": 12.7, "mean_absolute_difference_in_changes_between_members_as_percent_of_their_mean_size": 9.1}}}, {"quantity": "the energy of the fastest reaction's top on the full layer, from the reactants, in eV", "methods_and_checks": ["Plane-wave PAW DFT on slabs in the DFT code. Learned potentials proposed the structures, r²SCAN+rVV10 converged them, and any other method is a single point on those. Energies have no zero-point terms. Each member has the fastest of its searched reactions, by transition-state theory at 250 °C and 10 Pa, so the sort can change along the series. A product can fall back until its by-product leaves, or until a further step uses it up, which is assumed to take a second. An H atom that splits off an arriving molecule on a metal is assumed not to return. The layer is one packing in a small periodic cell, on an ideal slab, and a missing molecule repeats in every cell. A real layer has a range of gaps, and boundaries and dirt, and can spread aside to make room. A co-reactant can also change it, as by hydrolysing a silane's remaining ligands. So these numbers don't say whether a real film grows. No barrier in a layer has been checked against a measurement. Forty cases on layers were searched again, from another seed and with twice the effort. In r²SCAN+rVV10, 76 bound states moved by 0.06 eV on average (5% of the binding), and three were lower by 0.2 to 0.9 eV. 126 reactions' tops moved by 0.15 eV (13% of their mean distance from the gas's level): 12 were lower by 0.2 to 1.3 eV, and 14 higher by 0.2 to 1.0. So the fastest rate at 250 °C moved over a hundredfold on 17 of 75 faces. Both searches share their potentials and their rules for sites, and can miss the same path. These are calculated steps on ideal slabs, and no forecast of whether or where a film grows, even where the methods agree. A rule that we built on such steps called 22 of 50 published cases of selective deposition rightly (44%), where always saying “no selectivity” gets 25."], "members": [{"member": "bare Ru(0001)", "note": "HfCp(NMe₂)₃ → C₁₁H₂₂HfN₃* + H*, by C–H scission. Somewhere on its path inhibitors have moved across the face, with no barrier calculated for that.", "r²SCAN+rVV10": 0.58, "rev-vdW-DF2": 0.83, "optB88-vdW": 0.51}, {"member": "bare W(110)", "note": "HfCp(NMe₂)₃ → C₁₁H₂₂HfN₃* + H*, by C–H scission. Its product has a HfC₁₁H₂₂N₃ with no bond to the face or the layer. Whether that would stay wasn't calculated. Somewhere on its path inhibitors have moved across the face, with no barrier calculated for that.", "r²SCAN+rVV10": 0.9, "rev-vdW-DF2": 1.1, "optB88-vdW": 0.84}], "agreement": {"margin": 0.1, "all methods": {"on_each_member's_sign": {"agree": 2, "disagree": 0}, "on_each_pair's_order": {"agree": 1, "disagree": 0}}, "rev-vdW-DF2 against r²SCAN+rVV10": {"on_each_member's_sign": {"agree": 2, "disagree": 0}, "on_each_pair's_order": {"agree": 1, "disagree": 0}, "mean_difference": 0.225, "mean_absolute_difference_as_percent_of_the_mean_size": 30.4, "mean_absolute_difference_in_changes_between_members_as_percent_of_their_mean_size": 15.6}, "optB88-vdW against r²SCAN+rVV10": {"on_each_member's_sign": {"agree": 2, "disagree": 0}, "on_each_pair's_order": {"agree": 1, "disagree": 0}, "mean_difference": -0.065, "mean_absolute_difference_as_percent_of_the_mean_size": 8.8, "mean_absolute_difference_in_changes_between_members_as_percent_of_their_mean_size": 3.1}}}, {"quantity": "the whole precursor's adsorption energy on the layer with one molecule missing, in eV", "methods_and_checks": ["Plane-wave PAW DFT on slabs in the DFT code. Learned potentials proposed the structures, r²SCAN+rVV10 converged them, and any other method is a single point on those. Energies have no zero-point terms. Each member has the fastest of its searched reactions, by transition-state theory at 250 °C and 10 Pa, so the sort can change along the series. A product can fall back until its by-product leaves, or until a further step uses it up, which is assumed to take a second. An H atom that splits off an arriving molecule on a metal is assumed not to return. The layer is one packing in a small periodic cell, on an ideal slab, and a missing molecule repeats in every cell. A real layer has a range of gaps, and boundaries and dirt, and can spread aside to make room. A co-reactant can also change it, as by hydrolysing a silane's remaining ligands. So these numbers don't say whether a real film grows. No barrier in a layer has been checked against a measurement. Forty cases on layers were searched again, from another seed and with twice the effort. In r²SCAN+rVV10, 76 bound states moved by 0.06 eV on average (5% of the binding), and three were lower by 0.2 to 0.9 eV. 126 reactions' tops moved by 0.15 eV (13% of their mean distance from the gas's level): 12 were lower by 0.2 to 1.3 eV, and 14 higher by 0.2 to 1.0. So the fastest rate at 250 °C moved over a hundredfold on 17 of 75 faces. Both searches share their potentials and their rules for sites, and can miss the same path. These are calculated steps on ideal slabs, and no forecast of whether or where a film grows, even where the methods agree. A rule that we built on such steps called 22 of 50 published cases of selective deposition rightly (44%), where always saying “no selectivity” gets 25."], "members": [{"member": "bare Ru(0001)", "r²SCAN+rVV10": -1.07, "rev-vdW-DF2": -0.88, "optB88-vdW": -1.19}, {"member": "bare W(110)", "r²SCAN+rVV10": -1.08, "rev-vdW-DF2": -0.92, "optB88-vdW": -1.22}], "agreement": {"margin": 0.1, "all methods": {"on_each_member's_sign": {"agree": 2, "disagree": 0}, "on_each_pair's_order": {"agree": 0, "disagree": 0, "too_close_to_tell": 1}}, "rev-vdW-DF2 against r²SCAN+rVV10": {"on_each_member's_sign": {"agree": 2, "disagree": 0}, "on_each_pair's_order": {"agree": 0, "disagree": 0, "too_close_to_tell": 1}, "mean_difference": 0.175, "mean_absolute_difference_as_percent_of_the_mean_size": 16.3, "mean_absolute_difference_in_changes_between_members_as_percent_of_their_mean_size": null}, "optB88-vdW against r²SCAN+rVV10": {"on_each_member's_sign": {"agree": 2, "disagree": 0}, "on_each_pair's_order": {"agree": 0, "disagree": 0, "too_close_to_tell": 1}, "mean_difference": -0.13, "mean_absolute_difference_as_percent_of_the_mean_size": 12.1, "mean_absolute_difference_in_changes_between_members_as_percent_of_their_mean_size": null}}}, {"quantity": "the energy of the fastest reaction's top on the layer with one molecule missing, from the reactants, in eV", "methods_and_checks": ["Plane-wave PAW DFT on slabs in the DFT code. Learned potentials proposed the structures, r²SCAN+rVV10 converged them, and any other method is a single point on those. Energies have no zero-point terms. Each member has the fastest of its searched reactions, by transition-state theory at 250 °C and 10 Pa, so the sort can change along the series. A product can fall back until its by-product leaves, or until a further step uses it up, which is assumed to take a second. An H atom that splits off an arriving molecule on a metal is assumed not to return. The layer is one packing in a small periodic cell, on an ideal slab, and a missing molecule repeats in every cell. A real layer has a range of gaps, and boundaries and dirt, and can spread aside to make room. A co-reactant can also change it, as by hydrolysing a silane's remaining ligands. So these numbers don't say whether a real film grows. No barrier in a layer has been checked against a measurement. Forty cases on layers were searched again, from another seed and with twice the effort. In r²SCAN+rVV10, 76 bound states moved by 0.06 eV on average (5% of the binding), and three were lower by 0.2 to 0.9 eV. 126 reactions' tops moved by 0.15 eV (13% of their mean distance from the gas's level): 12 were lower by 0.2 to 1.3 eV, and 14 higher by 0.2 to 1.0. So the fastest rate at 250 °C moved over a hundredfold on 17 of 75 faces. Both searches share their potentials and their rules for sites, and can miss the same path. These are calculated steps on ideal slabs, and no forecast of whether or where a film grows, even where the methods agree. A rule that we built on such steps called 22 of 50 published cases of selective deposition rightly (44%), where always saying “no selectivity” gets 25."], "members": [{"member": "bare Ru(0001)", "note": "HfCp(NMe₂)₃ → C₁₁H₂₂HfN₃* + H*, by C–H scission.", "r²SCAN+rVV10": -0.55, "rev-vdW-DF2": -0.3, "optB88-vdW": -0.52}, {"member": "bare W(110)", "note": "HfCp(NMe₂)₃ → C₁₁H₂₂HfN₃* + H*, by C–H scission.", "r²SCAN+rVV10": -0.15, "rev-vdW-DF2": 0.06, "optB88-vdW": -0.14}], "agreement": {"margin": 0.1, "all methods": {"on_each_member's_sign": {"agree": 1, "disagree": 0, "too_close_to_tell": 1}, "on_each_pair's_order": {"agree": 1, "disagree": 0}}, "rev-vdW-DF2 against r²SCAN+rVV10": {"on_each_member's_sign": {"agree": 1, "disagree": 0, "too_close_to_tell": 1}, "on_each_pair's_order": {"agree": 1, "disagree": 0}, "mean_difference": 0.23, "mean_absolute_difference_as_percent_of_the_mean_size": 65.7, "mean_absolute_difference_in_changes_between_members_as_percent_of_their_mean_size": 10.0}, "optB88-vdW against r²SCAN+rVV10": {"on_each_member's_sign": {"agree": 2, "disagree": 0}, "on_each_pair's_order": {"agree": 1, "disagree": 0}, "mean_difference": 0.02, "mean_absolute_difference_as_percent_of_the_mean_size": 5.7, "mean_absolute_difference_in_changes_between_members_as_percent_of_their_mean_size": 5.0}}}]}